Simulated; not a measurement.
{"formula": "AgBS2", "space_group": "R3c", "property": "pair of antisites", "of": {"defect": "Ag and B on each other's sites", "charge": 0}, "method": {"name": "r²SCAN supercell, relaxed in a fixed cell", "program": "dft", "known_error": "It wasn't checked against measurement; in our tests larger cells changed it by up to 0.52 eV, and may change it by more where the two atoms aren't neighbours or leave their sites."}, "notes": ["Two nearby atoms of unlike elements, from among Ag and B, were exchanged in a supercell of 72 atoms that repeats every 10.2 Å, and all atoms were relaxed in the fixed cell.", "Only the neutral defect was calculated, though in a crystal with a gap a charged one may cost less.", "The remaining notes are on the crystal's structure and ground state.", "r²SCAN puts Cu's and Ag's filled d levels too high, so such a compound's gap is typically 0.6 to 1.1 eV too narrow, and can close."], "caution": "The crystal's structure or ground state is in some doubt; see the notes after the results.", "values": {"energy_to_exchange_two_nearby_atoms_eV": 2.55}, "structure": {"cell": {"a": 15.517, "c": 7.322}, "sites": [["Ag", "18b", 0.0131, 0.4686, 0], ["B", "18b", 0.021, 0.1208, 0.6265], ["S", "18b", 0.0429, 0.2461, 0.6417], ["S", "18b", 0.131, 0.0229, 0.1217]], "relaxed_in": "r²SCAN", "starting_structure": "a guess, made by putting other elements into another crystal's structure, and relaxing or resizing it with learned potentials"}, "ground_state": {"method": "r²SCAN", "program": "dft", "energy_above_hull_meV_per_atom": 0, "magnetic_order": "none"}, "notes_on_the_results": {"notes": ["The cheapest pair is Ag–B (3.30 Å), whose exchange takes 2.55 eV.", "The mean distance to the atoms that were nearest to each site goes from 2.54 to 1.84 Å with B on Ag's site (3 S, which end at 1.74 to 1.90 Å) and from 1.81 to 2.42 Å with Ag on B's site (3 S). The distances that shorten by 0.4 Å or more, to under 3.6 Å, are 1 B–S from 2.51 to 1.74 Å, 1 Ag–Ag from 3.37 to 2.83 Å, 1 Ag–Ag from 3.85 to 2.89 Å, 2 B–S from 2.55 to 1.89 Å, 1 Ag–S from 3.30 to 2.51 Å, 1 Ag–S from 3.17 to 2.54 Å and 13 more, which may include new bonds. In all, 5 Ag and 1 S move by 0.6 to 1.3 Å.", "The crystal's gap in r²SCAN is 2.32 eV, and the swap leaves 4.0 empty states in it, about 1.9 eV above the valence band. Its filled levels lie up to about 0.3 eV above the valence band.", "A learned potential (PET-OMat) gave DFT its first guesses, and found no other low minimum by pushing the atoms around this pair, leaving aside any in which it goes back. Also relaxed: Ag–B (3.37 Å), 0.01 eV higher; Ag–B (3.43 Å) from a pushed guess, 0.02 eV higher; Ag–B (3.43 Å) from its first guess, 0.05 eV higher.", "The remaining notes are on the crystal's structure and ground state.", "Only estimates put some other structures of this formula higher, so one may still be lower. They rest partly on stored DFT results in the DFT code's r²SCAN+rVV10, shifted by a fit to the scale of the DFT code's r²SCAN, and partly on a structure that a learned potential relaxed, and DFT didn't."]}, "run_times": {"this_property": ["The learned potential PET-OMat, relaxations of a supercell with an antisite pair (72 atoms, 3 defect positions): 2.9 min on 16 vCPUs (AMD EPYC).", "r²SCAN relaxation in a fixed cell, 5 runs (72 atoms, 4 k-points): from 31 s (8 steps) to 41 s (10 steps) on 16 vCPUs (AMD EPYC), summing to 2.9 min.", "r²SCAN single point, 12 runs (72 atoms): from 17 s (4 k-points, spin-polarised) to 38 s (12 k-points) on 16 vCPUs (AMD EPYC), summing to 5.8 min.", "r²SCAN single point, 2 runs (24 atoms): 13 s (12 k-points) and 27 s (36 k-points) on 4 vCPUs (AMD EPYC).", "Together these used 3.1 vCPU-hours.", "Its runs, timed or not, include those on the perfect crystal."]}}